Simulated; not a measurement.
{"material": "P31c Si₃N₄(10-10) on P-3m1 SrMg₂As₂(0001)", "family": "junctions of semiconductors and insulators", "design": {"substrate": "SrMg2As2", "film": "Si3N4 P31c", "fit": 1}, "method": "One abrupt interface between two stoichiometric slabs in vacuum, at 0 K, with the film strained to the substrate. Indices are on the axes of each space group's standard setting. Each crystal was relaxed beforehand in r²SCAN+rVV10 in VASP. The learned potential PET-MAD ranked its faces and endings, and with D3 chose the arrangement, and but for magnetic metals and some other magnets set the film's thinning and inner displacements and each slab's far face, which DFT holds as they are. r²SCAN+rVV10 in our DFT code (PAW, 480 eV, dipole correction) relaxed up to 6 Å on each side of the interface, and the same atoms of each slab alone, for up to three pairs of endings. The values are those of the pair with the highest work of separation less the cost of its two cuts, which is the potential's less what the bare slabs gain in DFT. Band edges are those of the unstrained bulk crystals in HSE06, plus any spin–orbit shift from r²SCAN in VASP, lined up by the atoms' potentials in each slab's middle, and followed to the interface along any field there.", "check_against_measurements": {"summary": "The valence offsets were compared with published measurements on 103 pairs, whatever face was measured, and the conduction offsets on 40, many of them derived from measured gaps. They were 0.91 and 0.93 eV off (root mean square). Half of the valence offsets were within 0.38 eV, but 19 missed by over 1 eV, and the worst by 3.9 eV. Sorted afterwards, those with a face that is said to be made neutral by a partly filled plane, or with a warning of a field, did no better than predicting no change, and those with a gap of over 6 eV were about 1.2 eV off. The work and the dipole are unchecked. About a fifth of the library was added after this comparison: most of its magnets, ordered alloys and semimetals, every crystal of over 24 atoms, and those with Pr, Nd or a noble gas.", "properties": {"valence offset": {"bar": "missed, with a mean error in a change of 0.92 eV, against a bar of 0.35 and 1.76 for predicting no change", "least_change_taken_as_resolved": "0.95 eV"}, "conduction offset": {"bar": "missed, with a mean error in a change of 0.70 eV, against a bar of 0.35 and 1.42 for predicting no change", "least_change_taken_as_resolved": "0.95 eV"}}}, "warnings": ["Only those faces of Si₃N₄ that have small cells were tried, so it may have one of lower energy.", "Nothing tests how far the two crystals would react in time, or whether this interface could be grown. Other faces, endings or oxygen contents can give very different values."], "caution": "Some of these results are doubtful; see the notes after them.", "substrate": {"formula": "SrMg2As2", "space_group": "P-3m1", "lattice_lengths_A": [4.402, 4.402, 7.389], "face": "(0001)", "cells_in_the_ending": 1, "outer_planes_before_relaxing": "Mg, As at 0.8 Å, Sr at 2.7 Å", "on_the_relaxed_bare_face": "each element's outermost atom lies at a depth of 0.0 Å for Mg, 0.6 Å for As and 2.6 Å for Sr", "hse06_gap_eV": 1.86, "r2scan_rvv10_gap_without_spin_orbit_coupling_eV": 1.7, "spin_orbit_coupling_included": true, "bare_ionisation_energy_eV": 4.18, "bare_electron_affinity_eV": 2.32}, "film": {"formula": "Si3N4", "space_group": "P31c", "lattice_lengths_A": [7.744, 7.744, 5.614], "face": "(10-10)", "cells_in_the_ending": 1, "outer_planes_before_relaxing": "Si, SiN at 0.7 Å, N₄ at 1.2 Å, Si at 1.7 Å (the cut goes through a plane of Si₂, and leaves it partly filled, with Si)", "on_the_relaxed_bare_face": "each element's outermost atom lies at a depth of 0.0 Å for Si and 0.1 Å for N", "note": "The lattice lengths are the unstrained crystal's, and the bare levels the strained film's.", "hse06_gap_eV": 6.14, "r2scan_rvv10_gap_without_spin_orbit_coupling_eV": 5.31, "spin_orbit_coupling_included": false, "bare_ionisation_energy_eV": 6.86, "bare_electron_affinity_eV": 0.72}, "fit": "3 cells of Si₃N₄(10-10) on 8 of SrMg₂As₂(0001), with [1-210] along [1-100], in 134.3 Å² and 372 atoms; the film is strained by +4.6% and −1.6% in the plane and −0.8% along its normal", "values": {"valence_offset_eV": -2.03, "conduction_offset_eV": 2.26, "work_of_separation_J_per_m2": 1.78, "shortest_distance_across_A": 2.0, "interface_dipole_eV": 0.65, "alignment": "straddling (type I), with the lower conduction edge in SrMg₂As₂ and the higher valence edge in SrMg₂As₂"}, "standard_errors": {}, "definitions": {"valence_offset_eV": "The film's valence edge less the substrate's.", "conduction_offset_eV": "The film's conduction edge less the substrate's.", "work_of_separation_J_per_m2": "The energy to part the interface into two relaxed slabs, with the film still strained.", "shortest_distance_across_A": "The shortest distance between an atom of the substrate and one of the film.", "interface_dipole_eV": "How far joining raises the film's levels against the substrate's, from where a common vacuum level puts them."}, "search": ["the learned potential PET-MAD, with D3's dispersion, relaxed 32 placings of 2 pairs of endings, and has a work of separation of 1.84 J/m² for this one", "SrMg₂As₂ ends, before relaxing and in one cell of its face, in Mg, As at 0.8 Å, Sr at 2.7 Å", "Si₃N₄ ends, before relaxing and in one cell of its face, in Si, SiN at 0.7 Å, N₄ at 1.2 Å, Si at 1.7 Å (the cut goes through a plane of Si₂, and leaves it partly filled, with Si)"], "other_endings": ["in the same DFT with Si₃N₄ ending in N₂, Si₂N at 0.5 Å, Si at 1.1 Å, Si at 1.7 Å (the cut goes through a plane of N₄, and leaves it partly filled, with N₂), which ranks 1.12 J/m² behind: valence offset −2.58 eV, conduction offset +1.71 eV, dipole +2.20 eV and work of separation 1.14 J/m², with a bare ionisation energy of 8.97 eV for Si₃N₄ and N–Mg nearest across (its joined cell's furthest atom, of As, moved 2.23 Å; less sure, for states deep in a bare slab's gap, a rearranged joined cell and a rearranged bare slab)"], "bonding": "shortest distance across 2.00 Å (N–Mg, the film's atom first); contacts within 1.17 times their covalent radii and 0.7 Å of both atoms' shortest: N–Mg 6.7 per nm² at 2.00–2.29 Å, Si–As 3.7 per nm² at 2.29–2.43 Å, Si–Mg 3.0 per nm² at 2.72–2.87 Å", "structure": {"cell_A": [[0.0, 7.624, 0.0], [-17.608, 0.0, 0.0], [0.0, 0.0, 53.76]], "symbols": "Mg As Sr As Mg Mg As Sr As Mg Mg As Sr As Mg Mg As Sr As Mg Mg As Sr As Mg Mg As Sr As Mg Mg As Sr As Mg Mg As Sr As Mg Mg As Sr As Mg Mg As Sr As Mg Mg As Sr As Mg Mg As Sr As Mg Mg As Sr As Mg Mg As Sr As Mg Mg As Sr As Mg Mg As Sr As Mg Mg As Sr As Mg Mg As Sr As Mg Mg As Sr As Mg Mg As Sr As Mg Mg As Sr As Mg Mg As Sr As Mg Mg As Sr As Mg Mg As Sr As Mg Si Si N N N N N Si Si Si Si N N N N N N Si Si Si Si N N N N N Si Si Si Si N N N N N Si Si Si Si N N N N N N Si Si Si Si N N N N N Si Si Si Si N N N N N Si Si Si Si N N N N N N Si Si Si Si N N N N N Si Si Si Si N N N N N Si Si Si Si N N N N N N Si Si Si Si N N N N N Si Si Si Si N N N N N Si Si Si Si N N N N N N Si Si Si Si N N N N N Si Si Si Si N N N N N Si Si Si Si N N N N N N Si Si Si Si N N N N N Si Si Si Si N N N N N Si Si Si Si N N N N N N Si Si Si Si N N N N N Si Si Si Si N N N N N Si Si Si Si N N N N N N Si Si Si Si N N N N N Si Si Si Si N N N N N Si Si Si Si N N N N N N Si Si Si Si N N N N N Si Si", "substrate_atoms": 120, "positions_from_the_learned_potential_A": [[-11.01, 1.27, 6.68], [-13.21, 2.54, 7.26], [-13.2, 0.0, 9.27], [-11.0, 1.27, 11.19], [-13.21, 2.54, 12.0], [-11.0, 1.27, 13.9], [-13.21, 2.54, 14.7], [-13.21, 0.0, 16.64], [-11.0, 1.27, 18.58], [-13.21, 2.54, 19.39], [-11.0, 1.27, 21.29], [-13.2, 2.54, 22.1], [-13.26, 0.04, 24.11], [-11.13, 0.88, 26.31], [-13.8, 4.49, 28.18], [-13.21, 5.09, 6.68], [-15.41, 6.36, 7.26], [-15.41, 3.82, 9.27], [-13.21, 5.08, 11.19], [-15.41, 6.35, 12.0], [-13.21, 5.08, 13.9], [-15.41, 6.35, 14.7], [-15.41, 3.81, 16.64], [-13.21, 5.08, 18.58], [-15.41, 6.35, 19.39], [-13.21, 5.08, 21.29], [-15.4, 6.37, 22.09], [-15.38, 3.87, 24.08], [-13.2, 5.19, 25.85], [-15.77, 6.36, 26.86], [-6.61, 1.27, 6.68], [-8.81, 2.54, 7.26], [-8.8, 0.0, 9.27], [-6.6, 1.27, 11.19], [-8.8, 2.54, 12.0], [-6.6, 1.27, 13.9], [-8.8, 2.54, 14.7], [-8.8, 7.62, 16.64], [-6.6, 1.27, 18.58], [-8.8, 2.54, 19.39], [-6.6, 1.27, 21.29], [-8.82, 2.53, 22.09], [-8.84, 0.02, 24.02], [-6.58, 1.31, 26.03], [-8.18, 3.44, 27.33], [-8.81, 5.09, 6.68], [-11.01, 6.36, 7.26], [-11.0, 3.82, 9.27], [-8.8, 5.08, 11.19], [-11.0, 6.35, 12.0], [-8.8, 5.08, 13.9], [-11.0, 6.35, 14.7], [-11.0, 3.81, 16.64], [-8.8, 5.08, 18.58], [-11.0, 6.35, 19.39], [-8.8, 5.08, 21.29], [-11.01, 6.36, 22.11], [-11.09, 3.79, 24.08], [-8.69, 5.1, 25.59], [-10.7, 5.82, 27.08], [-2.21, 1.27, 6.68], [-4.4, 2.54, 7.26], [-4.4, 0.0, 9.27], [-2.2, 1.27, 11.19], [-4.4, 2.54, 12.0], [-2.2, 1.27, 13.9], [-4.4, 2.54, 14.7], [-4.4, 0.0, 16.64], [-2.2, 1.27, 18.58], [-4.4, 2.54, 19.39], [-2.2, 1.27, 21.29], [-4.39, 2.51, 22.09], [-4.3, 7.6, 24.05], [-2.04, 1.25, 25.98], [-4.31, 2.76, 26.72], [-4.41, 5.09, 6.68], [-6.61, 6.36, 7.26], [-6.6, 3.82, 9.27], [-4.4, 5.08, 11.19], [-6.6, 6.35, 12.0], [-4.4, 5.08, 13.9], [-6.6, 6.35, 14.7], [-6.6, 3.81, 16.64], [-4.4, 5.08, 18.58], [-6.6, 6.35, 19.39], [-4.4, 5.08, 21.29], [-6.6, 6.37, 22.09], [-6.57, 3.79, 23.9], [-4.39, 5.07, 25.69], [-6.54, 6.05, 26.66], [-15.41, 1.27, 6.68], [-0.0, 2.54, 7.26], [-17.61, 0.0, 9.27], [-15.41, 1.27, 11.19], [-17.61, 2.54, 12.0], [-15.41, 1.27, 13.9], [-17.61, 2.54, 14.7], [0.0, 0.0, 16.64], [-15.41, 1.27, 18.58], [-17.61, 2.54, 19.39], [-15.41, 1.27, 21.29], [-17.6, 2.54, 22.07], [-0.05, 7.59, 23.99], [-15.61, 1.32, 25.88], [-0.03, 2.78, 26.56], [-0.0, 5.09, 6.68], [-2.2, 6.36, 7.26], [-2.2, 3.82, 9.27], [-0.0, 5.08, 11.19], [-2.2, 6.35, 12.0], [-0.0, 5.08, 13.9], [-2.2, 6.35, 14.7], [-2.2, 3.81, 16.64], [-0.0, 5.08, 18.58], [-2.2, 6.35, 19.39], [-0.0, 5.08, 21.29], [-2.21, 6.36, 22.05], [-2.17, 3.85, 23.94], [-0.17, 5.13, 25.81], [-2.44, 5.01, 27.53], [-15.68, 0.41, 47.08], [-12.62, 1.88, 46.55], [-11.48, 0.66, 47.0], [-14.31, 1.22, 46.68], [-12.2, 3.38, 46.9], [-9.9, 6.4, 46.64], [-12.9, 5.85, 46.28], [-11.55, 6.77, 46.05], [-14.45, 5.96, 45.57], [-14.41, 1.21, 44.85], [-12.64, 4.24, 45.54], [-14.38, 4.4, 44.88], [-12.85, 1.87, 44.72], [-11.45, 7.23, 44.4], [-14.48, 7.21, 44.38], [-9.99, 2.0, 44.42], [-11.36, 4.5, 44.27], [-15.68, 3.68, 43.97], [-11.48, 1.23, 43.89], [-11.5, 5.94, 43.3], [-14.45, 6.88, 42.72], [-10.05, 6.04, 42.32], [-12.97, 6.02, 42.35], [-15.38, 3.44, 42.24], [-11.43, 1.3, 42.16], [-14.36, 0.76, 41.85], [-15.71, 1.86, 41.6], [-15.71, 4.77, 41.19], [-12.78, 0.96, 41.08], [-12.78, 5.68, 40.67], [-11.42, 4.58, 40.42], [-14.36, 5.11, 40.11], [-12.44, 7.25, 40.03], [-10.04, 2.23, 39.91], [-12.98, 2.23, 39.9], [-11.53, 3.1, 39.5], [-14.47, 2.14, 38.95], [-14.47, 5.05, 38.37], [-12.77, 7.48, 38.34], [-14.36, 0.61, 38.11], [-12.98, 5.83, 37.82], [-11.54, 3.43, 37.81], [-14.47, 3.43, 37.81], [-10.05, 5.83, 37.79], [-11.43, 0.62, 37.5], [-15.71, 7.48, 37.27], [-11.54, 5.06, 37.25], [-11.53, 2.14, 36.67], [-14.46, 3.1, 36.12], [-10.05, 2.23, 35.72], [-12.98, 2.24, 35.7], [-15.38, 7.25, 35.59], [-11.43, 5.11, 35.51], [-14.36, 4.57, 35.2], [-15.71, 5.67, 34.95], [-15.71, 0.96, 34.54], [-12.78, 4.78, 34.42], [-12.78, 1.86, 34.01], [-11.42, 0.76, 33.76], [-14.37, 1.31, 33.48], [-12.46, 3.45, 33.36], [-10.04, 6.01, 33.26], [-13.0, 6.03, 33.26], [-11.53, 6.88, 32.9], [-14.47, 5.94, 32.28], [-14.49, 1.27, 31.75], [-12.77, 3.69, 31.67], [-14.34, 4.47, 31.33], [-12.99, 2.02, 31.24], [-11.5, 7.22, 31.25], [-14.47, 7.27, 31.21], [-10.04, 2.09, 31.23], [-11.46, 4.41, 30.72], [-15.69, 3.65, 30.44], [-11.51, 1.24, 30.81], [-11.45, 6.0, 30.02], [-14.47, 6.94, 29.54], [-10.07, 6.09, 29.04], [-12.85, 6.33, 28.99], [-15.26, 3.29, 28.82], [-11.47, 1.23, 29.11], [-14.25, 0.71, 28.57], [-15.57, 1.76, 28.17], [-12.6, 0.36, 28.15], [-3.94, 0.41, 47.08], [-0.88, 1.88, 46.55], [-17.35, 0.66, 47.0], [-2.57, 1.22, 46.68], [-0.46, 3.38, 46.9], [-15.77, 6.4, 46.64], [-1.17, 5.85, 46.28], [-17.42, 6.77, 46.05], [-2.71, 5.96, 45.57], [-2.67, 1.21, 44.85], [-0.9, 4.24, 45.54], [-2.64, 4.4, 44.88], [-1.11, 1.87, 44.72], [-17.32, 7.23, 44.4], [-2.74, 7.21, 44.38], [-15.86, 2.0, 44.42], [-17.23, 4.5, 44.27], [-3.94, 3.68, 43.97], [-17.35, 1.23, 43.89], [-17.37, 5.94, 43.3], [-2.72, 6.88, 42.72], [-15.92, 6.04, 42.32], [-1.23, 6.02, 42.35], [-3.64, 3.44, 42.24], [-17.3, 1.3, 42.16], [-2.62, 0.76, 41.85], [-3.97, 1.86, 41.6], [-3.97, 4.77, 41.19], [-1.04, 0.96, 41.08], [-1.04, 5.68, 40.67], [-17.29, 4.58, 40.42], [-2.62, 5.11, 40.11], [-0.7, 7.25, 40.03], [-15.91, 2.23, 39.91], [-1.24, 2.23, 39.9], [-17.4, 3.1, 39.5], [-2.73, 2.14, 38.95], [-2.73, 5.05, 38.37], [-1.04, 7.48, 38.34], [-2.62, 0.61, 38.11], [-1.25, 5.83, 37.82], [-17.41, 3.43, 37.81], [-2.73, 3.43, 37.81], [-15.92, 5.83, 37.79], [-17.3, 0.62, 37.5], [-3.97, 7.48, 37.27], [-17.4, 5.06, 37.25], [-17.4, 2.14, 36.67], [-2.72, 3.1, 36.12], [-15.92, 2.23, 35.72], [-1.24, 2.24, 35.7], [-3.64, 7.25, 35.59], [-17.3, 5.11, 35.51], [-2.62, 4.57, 35.2], [-3.97, 5.67, 34.95], [-3.97, 0.96, 34.54], [-1.04, 4.78, 34.42], [-1.04, 1.86, 34.01], [-17.29, 0.76, 33.76], [-2.64, 1.36, 33.47], [-0.74, 3.46, 33.33], [-15.92, 6.02, 33.25], [-1.23, 6.05, 33.27], [-17.38, 6.91, 32.81], [-2.7, 5.96, 32.35], [-2.67, 1.31, 31.76], [-1.01, 3.71, 31.61], [-2.56, 4.54, 31.31], [-1.21, 2.05, 31.14], [-17.38, 7.23, 31.1], [-2.66, 7.29, 31.33], [-15.92, 2.05, 31.14], [-17.3, 4.44, 30.66], [-3.91, 4.27, 30.16], [-17.37, 1.25, 30.58], [-17.3, 6.0, 29.84], [-2.68, 6.87, 29.7], [-15.83, 6.12, 28.96], [-1.18, 6.38, 28.87], [-3.51, 3.4, 28.69], [-17.3, 1.28, 28.77], [-2.68, 0.72, 28.88], [-3.85, 1.86, 29.24], [-1.15, 0.47, 28.08], [-9.81, 0.41, 47.08], [-6.75, 1.88, 46.55], [-5.61, 0.66, 47.0], [-8.44, 1.22, 46.68], [-6.33, 3.38, 46.9], [-4.03, 6.4, 46.64], [-7.04, 5.85, 46.28], [-5.68, 6.77, 46.05], [-8.58, 5.96, 45.57], [-8.54, 1.21, 44.85], [-6.77, 4.24, 45.54], [-8.51, 4.4, 44.88], [-6.98, 1.87, 44.72], [-5.58, 7.23, 44.4], [-8.61, 7.21, 44.38], [-4.13, 2.0, 44.42], [-5.49, 4.5, 44.27], [-9.81, 3.68, 43.97], [-5.61, 1.23, 43.89], [-5.63, 5.94, 43.3], [-8.59, 6.88, 42.72], [-4.18, 6.04, 42.32], [-7.1, 6.02, 42.35], [-9.51, 3.44, 42.24], [-5.56, 1.3, 42.16], [-8.49, 0.76, 41.85], [-9.84, 1.86, 41.6], [-9.84, 4.77, 41.19], [-6.91, 0.96, 41.08], [-6.91, 5.68, 40.67], [-5.55, 4.58, 40.42], [-8.49, 5.11, 40.11], [-6.57, 7.25, 40.03], [-4.17, 2.23, 39.91], [-7.11, 2.23, 39.9], [-5.66, 3.1, 39.5], [-8.6, 2.14, 38.95], [-8.6, 5.05, 38.37], [-6.91, 7.48, 38.34], [-8.49, 0.61, 38.11], [-7.12, 5.83, 37.82], [-5.67, 3.43, 37.81], [-8.6, 3.43, 37.81], [-4.18, 5.83, 37.79], [-5.56, 0.62, 37.5], [-9.84, 7.48, 37.27], [-5.67, 5.06, 37.25], [-5.66, 2.14, 36.67], [-8.59, 3.1, 36.12], [-4.18, 2.23, 35.72], [-7.11, 2.24, 35.7], [-9.51, 7.25, 35.59], [-5.56, 5.11, 35.51], [-8.49, 4.57, 35.2], [-9.84, 5.67, 34.95], [-9.84, 0.96, 34.54], [-6.91, 4.78, 34.42], [-6.91, 1.86, 34.01], [-5.55, 0.76, 33.76], [-8.48, 1.28, 33.47], [-6.59, 3.45, 33.34], [-4.18, 6.01, 33.26], [-7.13, 6.03, 33.24], [-5.67, 6.88, 32.88], [-8.61, 5.95, 32.26], [-8.61, 1.26, 31.74], [-6.92, 3.71, 31.63], [-8.49, 4.47, 31.31], [-7.13, 2.04, 31.21], [-5.69, 7.25, 31.22], [-8.58, 7.25, 31.15], [-4.09, 2.01, 30.99], [-5.65, 4.47, 30.65], [-9.84, 3.65, 30.43], [-5.68, 1.26, 30.78], [-5.66, 6.07, 29.96], [-8.66, 6.89, 29.45], [-4.03, 5.89, 29.36], [-6.93, 6.52, 28.81], [-9.55, 3.28, 28.76], [-5.52, 1.33, 29.05], [-8.55, 0.78, 28.6], [-10.02, 1.7, 28.33], [-6.87, 0.65, 28.21]], "relaxed_positions_A": [[-11.01, 1.27, 6.68], [-13.21, 2.54, 7.26], [-13.2, 0.0, 9.27], [-11.0, 1.27, 11.19], [-13.21, 2.54, 12.0], [-11.0, 1.27, 13.9], [-13.21, 2.54, 14.7], [-13.21, 0.0, 16.64], [-11.0, 1.27, 18.58], [-13.21, 2.54, 19.39], [-11.0, 1.27, 21.29], [-13.2, 2.54, 22.1], [-13.27, 0.04, 24.09], [-11.14, 0.94, 26.32], [-13.8, 4.48, 28.21], [-13.21, 5.09, 6.68], [-15.41, 6.36, 7.26], [-15.41, 3.82, 9.27], [-13.21, 5.08, 11.19], [-15.41, 6.35, 12.0], [-13.21, 5.08, 13.9], [-15.41, 6.35, 14.7], [-15.41, 3.81, 16.64], [-13.21, 5.08, 18.58], [-15.41, 6.35, 19.39], [-13.21, 5.08, 21.29], [-15.4, 6.37, 22.09], [-15.39, 3.88, 24.07], [-13.22, 5.21, 25.88], [-15.74, 6.36, 26.88], [-6.61, 1.27, 6.68], [-8.81, 2.54, 7.26], [-8.8, 0.0, 9.27], [-6.6, 1.27, 11.19], [-8.8, 2.54, 12.0], [-6.6, 1.27, 13.9], [-8.8, 2.54, 14.7], [-8.8, 7.62, 16.64], [-6.6, 1.27, 18.58], [-8.8, 2.54, 19.39], [-6.6, 1.27, 21.29], [-8.82, 2.53, 22.1], [-8.84, 0.02, 24.02], [-6.59, 1.31, 26.05], [-8.18, 3.43, 27.34], [-8.81, 5.09, 6.68], [-11.01, 6.36, 7.26], [-11.0, 3.82, 9.27], [-8.8, 5.08, 11.19], [-11.0, 6.35, 12.0], [-8.8, 5.08, 13.9], [-11.0, 6.35, 14.7], [-11.0, 3.81, 16.64], [-8.8, 5.08, 18.58], [-11.0, 6.35, 19.39], [-8.8, 5.08, 21.29], [-11.01, 6.36, 22.11], [-11.1, 3.81, 24.11], [-8.7, 5.11, 25.61], [-10.7, 5.87, 27.08], [-2.21, 1.27, 6.68], [-4.4, 2.54, 7.26], [-4.4, 0.0, 9.27], [-2.2, 1.27, 11.19], [-4.4, 2.54, 12.0], [-2.2, 1.27, 13.9], [-4.4, 2.54, 14.7], [-4.4, 0.0, 16.64], [-2.2, 1.27, 18.58], [-4.4, 2.54, 19.39], [-2.2, 1.27, 21.29], [-4.39, 2.52, 22.1], [-4.3, 7.6, 24.06], [-2.03, 1.27, 26.01], [-4.32, 2.78, 26.75], [-4.41, 5.09, 6.68], [-6.61, 6.36, 7.26], [-6.6, 3.82, 9.27], [-4.4, 5.08, 11.19], [-6.6, 6.35, 12.0], [-4.4, 5.08, 13.9], [-6.6, 6.35, 14.7], [-6.6, 3.81, 16.64], [-4.4, 5.08, 18.58], [-6.6, 6.35, 19.39], [-4.4, 5.08, 21.29], [-6.6, 6.37, 22.09], [-6.57, 3.81, 23.91], [-4.38, 5.09, 25.73], [-6.54, 6.04, 26.71], [-15.41, 1.27, 6.68], [-0.0, 2.54, 7.26], [-17.61, 0.0, 9.27], [-15.41, 1.27, 11.19], [-17.61, 2.54, 12.0], [-15.41, 1.27, 13.9], [-17.61, 2.54, 14.7], [0.0, 0.0, 16.64], [-15.41, 1.27, 18.58], [-17.61, 2.54, 19.39], [-15.41, 1.27, 21.29], [-17.6, 2.54, 22.07], [-0.04, 7.6, 23.99], [-15.61, 1.34, 25.89], [-0.02, 2.79, 26.56], [-0.0, 5.09, 6.68], [-2.2, 6.36, 7.26], [-2.2, 3.82, 9.27], [0.0, 5.08, 11.19], [-2.2, 6.35, 12.0], [0.0, 5.08, 13.9], [-2.2, 6.35, 14.7], [-2.2, 3.81, 16.64], [0.0, 5.08, 18.58], [-2.2, 6.35, 19.39], [0.0, 5.08, 21.29], [-2.21, 6.36, 22.06], [-2.17, 3.86, 23.94], [-0.18, 5.16, 25.84], [-2.41, 5.0, 27.55], [-15.68, 0.39, 47.12], [-12.62, 1.86, 46.59], [-11.48, 0.64, 47.04], [-14.3, 1.2, 46.72], [-12.2, 3.37, 46.94], [-9.9, 6.39, 46.68], [-12.9, 5.84, 46.32], [-11.55, 6.76, 46.09], [-14.45, 5.95, 45.61], [-14.41, 1.19, 44.89], [-12.64, 4.22, 45.58], [-14.37, 4.38, 44.92], [-12.85, 1.86, 44.76], [-11.45, 7.21, 44.44], [-14.47, 7.19, 44.42], [-9.99, 1.99, 44.46], [-11.35, 4.49, 44.31], [-15.67, 3.67, 44.01], [-11.48, 1.21, 43.93], [-11.5, 5.92, 43.34], [-14.45, 6.86, 42.76], [-10.05, 6.03, 42.36], [-12.96, 6.0, 42.39], [-15.37, 3.42, 42.28], [-11.42, 1.28, 42.2], [-14.36, 0.74, 41.89], [-15.71, 1.85, 41.64], [-15.71, 4.76, 41.23], [-12.78, 0.95, 41.12], [-12.77, 5.66, 40.71], [-11.42, 4.56, 40.46], [-14.36, 5.09, 40.15], [-12.44, 7.24, 40.07], [-10.04, 2.22, 39.95], [-12.98, 2.22, 39.94], [-11.52, 3.08, 39.54], [-14.46, 2.12, 38.99], [-14.47, 5.04, 38.41], [-12.77, 7.46, 38.38], [-14.36, 0.6, 38.15], [-12.98, 5.82, 37.86], [-11.53, 3.42, 37.85], [-14.46, 3.41, 37.85], [-10.05, 5.82, 37.83], [-11.42, 0.6, 37.54], [-15.71, 7.46, 37.32], [-11.53, 5.04, 37.29], [-11.53, 2.13, 36.71], [-14.46, 3.08, 36.16], [-10.05, 2.21, 35.76], [-12.98, 2.22, 35.74], [-15.37, 7.23, 35.63], [-11.42, 5.1, 35.55], [-14.36, 4.55, 35.24], [-15.71, 5.66, 34.99], [-15.71, 0.95, 34.58], [-12.78, 4.76, 34.46], [-12.77, 1.85, 34.05], [-11.42, 0.75, 33.8], [-14.37, 1.29, 33.51], [-12.47, 3.44, 33.4], [-10.04, 6.0, 33.3], [-13.0, 6.02, 33.3], [-11.53, 6.87, 32.93], [-14.47, 5.93, 32.32], [-14.48, 1.26, 31.78], [-12.76, 3.68, 31.7], [-14.34, 4.46, 31.37], [-12.98, 2.01, 31.28], [-11.5, 7.21, 31.28], [-14.46, 7.26, 31.24], [-10.04, 2.08, 31.25], [-11.45, 4.4, 30.76], [-15.69, 3.64, 30.47], [-11.5, 1.23, 30.84], [-11.44, 6.0, 30.05], [-14.46, 6.92, 29.56], [-10.06, 6.07, 29.06], [-12.84, 6.33, 29.02], [-15.26, 3.29, 28.85], [-11.47, 1.21, 29.14], [-14.26, 0.7, 28.59], [-15.58, 1.76, 28.18], [-12.61, 0.36, 28.17], [-3.94, 0.39, 47.12], [-0.88, 1.86, 46.59], [-17.34, 0.64, 47.04], [-2.56, 1.2, 46.72], [-0.46, 3.37, 46.94], [-15.77, 6.39, 46.68], [-1.16, 5.84, 46.32], [-17.42, 6.76, 46.09], [-2.71, 5.95, 45.61], [-2.67, 1.19, 44.89], [-0.9, 4.22, 45.58], [-2.64, 4.38, 44.92], [-1.11, 1.86, 44.76], [-17.32, 7.21, 44.44], [-2.74, 7.19, 44.42], [-15.86, 1.99, 44.46], [-17.22, 4.49, 44.31], [-3.93, 3.67, 44.01], [-17.35, 1.21, 43.93], [-17.37, 5.92, 43.34], [-2.71, 6.86, 42.76], [-15.91, 6.03, 42.36], [-1.23, 6.0, 42.39], [-3.63, 3.42, 42.28], [-17.29, 1.28, 42.2], [-2.62, 0.74, 41.89], [-3.97, 1.85, 41.64], [-3.97, 4.76, 41.23], [-1.04, 0.95, 41.12], [-1.03, 5.66, 40.71], [-17.29, 4.56, 40.46], [-2.62, 5.09, 40.15], [-0.7, 7.24, 40.07], [-15.91, 2.22, 39.95], [-1.24, 2.22, 39.94], [-17.39, 3.08, 39.54], [-2.73, 2.12, 38.99], [-2.73, 5.04, 38.41], [-1.03, 7.46, 38.38], [-2.62, 0.6, 38.15], [-1.24, 5.82, 37.86], [-17.4, 3.42, 37.85], [-2.73, 3.41, 37.85], [-15.92, 5.82, 37.83], [-17.29, 0.6, 37.54], [-3.97, 7.46, 37.32], [-17.4, 5.04, 37.29], [-17.4, 2.13, 36.71], [-2.72, 3.08, 36.16], [-15.92, 2.21, 35.76], [-1.24, 2.22, 35.74], [-3.63, 7.23, 35.63], [-17.29, 5.1, 35.55], [-2.62, 4.55, 35.24], [-3.97, 5.66, 34.99], [-3.97, 0.95, 34.58], [-1.04, 4.76, 34.46], [-1.03, 1.85, 34.05], [-17.29, 0.75, 33.8], [-2.64, 1.34, 33.51], [-0.75, 3.44, 33.37], [-15.91, 6.01, 33.29], [-1.22, 6.03, 33.31], [-17.38, 6.9, 32.84], [-2.69, 5.94, 32.38], [-2.66, 1.29, 31.78], [-1.0, 3.7, 31.65], [-2.55, 4.53, 31.34], [-1.2, 2.03, 31.18], [-17.37, 7.22, 31.14], [-2.66, 7.27, 31.35], [-15.92, 2.04, 31.17], [-17.29, 4.43, 30.7], [-3.91, 4.25, 30.19], [-17.36, 1.24, 30.6], [-17.29, 5.99, 29.87], [-2.68, 6.86, 29.72], [-15.82, 6.1, 28.99], [-1.17, 6.38, 28.9], [-3.51, 3.39, 28.72], [-17.29, 1.26, 28.8], [-2.68, 0.71, 28.89], [-3.85, 1.85, 29.26], [-1.15, 0.47, 28.1], [-9.81, 0.39, 47.12], [-6.75, 1.86, 46.59], [-5.61, 0.64, 47.04], [-8.43, 1.2, 46.72], [-6.33, 3.37, 46.94], [-4.03, 6.39, 46.68], [-7.03, 5.84, 46.32], [-5.68, 6.76, 46.09], [-8.58, 5.95, 45.61], [-8.54, 1.19, 44.89], [-6.77, 4.22, 45.58], [-8.5, 4.38, 44.92], [-6.98, 1.86, 44.76], [-5.58, 7.21, 44.44], [-8.61, 7.19, 44.42], [-4.12, 1.99, 44.46], [-5.49, 4.49, 44.31], [-9.8, 3.67, 44.01], [-5.61, 1.21, 43.93], [-5.63, 5.92, 43.34], [-8.58, 6.86, 42.76], [-4.18, 6.03, 42.36], [-7.1, 6.0, 42.39], [-9.5, 3.42, 42.28], [-5.56, 1.28, 42.2], [-8.49, 0.74, 41.89], [-9.84, 1.85, 41.64], [-9.84, 4.76, 41.23], [-6.91, 0.95, 41.12], [-6.9, 5.66, 40.71], [-5.55, 4.56, 40.46], [-8.49, 5.09, 40.15], [-6.57, 7.24, 40.07], [-4.17, 2.22, 39.95], [-7.11, 2.22, 39.94], [-5.66, 3.08, 39.54], [-8.6, 2.12, 38.99], [-8.6, 5.04, 38.41], [-6.9, 7.46, 38.38], [-8.49, 0.6, 38.15], [-7.11, 5.82, 37.86], [-5.66, 3.42, 37.85], [-8.59, 3.41, 37.85], [-4.18, 5.82, 37.83], [-5.56, 0.6, 37.54], [-9.84, 7.46, 37.32], [-5.66, 5.04, 37.29], [-5.66, 2.13, 36.71], [-8.59, 3.08, 36.16], [-4.18, 2.21, 35.76], [-7.11, 2.22, 35.74], [-9.5, 7.23, 35.63], [-5.56, 5.1, 35.55], [-8.49, 4.55, 35.24], [-9.84, 5.66, 34.99], [-9.84, 0.95, 34.58], [-6.91, 4.76, 34.46], [-6.9, 1.85, 34.05], [-5.55, 0.75, 33.8], [-8.48, 1.26, 33.51], [-6.6, 3.44, 33.38], [-4.18, 6.0, 33.3], [-7.13, 6.01, 33.27], [-5.66, 6.87, 32.91], [-8.61, 5.94, 32.29], [-8.61, 1.24, 31.77], [-6.92, 3.71, 31.67], [-8.49, 4.46, 31.35], [-7.13, 2.04, 31.25], [-5.68, 7.24, 31.25], [-8.58, 7.24, 31.18], [-4.08, 2.0, 31.02], [-5.65, 4.46, 30.7], [-9.84, 3.65, 30.46], [-5.68, 1.25, 30.81], [-5.66, 6.07, 29.99], [-8.66, 6.89, 29.47], [-4.03, 5.87, 29.4], [-6.93, 6.51, 28.84], [-9.55, 3.27, 28.8], [-5.52, 1.31, 29.08], [-8.56, 0.77, 28.62], [-10.03, 1.7, 28.35], [-6.87, 0.65, 28.23]], "largest_force_eV_per_A": 0.057}, "notes_on_the_results": {"warnings": ["Alone, the slab of Si₃N₄ has states deep in its gap, as a face that isn't fully reconstructed does. Its bare levels, the dipole and the work may therefore be far from a real surface's, and so may the line-up where the crystals hardly bond.", "The joined cell has rearranged, moving an atom of Mg in SrMg₂As₂ by 2.5 Å, and another search could end elsewhere.", "The crystals have begun to react or mix, and the values include that. These atoms have lost at least half of their shortest bonds to their own crystal, and are bonded to the other: 1 As of SrMg₂As₂ (from Mg to Si) and 1 Mg of SrMg₂As₂ (from As to N)."]}, "run_times": ["structure search with the learned potential PET-MAD and D3 (372 atoms): 1,719 s on 16 vCPUs (AMD EPYC).", "r²SCAN+rVV10 potentials and edges of a bulk crystal in our DFT code, 2 runs (5 to 28 atoms): 5 to 8 s each on 16 vCPUs (AMD EPYC).", "HSE06 band edges of a bulk crystal in our DFT code, 2 runs (5 to 28 atoms): 12 s each on 16 vCPUs (AMD EPYC).", "r²SCAN+rVV10 relaxation of a slab in our DFT code, 5 runs (120 to 372 atoms): 166 to 2,574 s each on 16 vCPUs (AMD EPYC, Intel Xeon).", "r²SCAN+rVV10 single point of a slab in our DFT code, 2 runs (372 atoms): 541 to 559 s each on 60 vCPUs (AMD EPYC, Intel Xeon).", "r²SCAN+rVV10 single point of a slab in our DFT code, 3 runs (120 to 252 atoms): 116 to 202 s each on 16 vCPUs (AMD EPYC, Intel Xeon)."]}